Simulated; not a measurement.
{"material": "amorphous Ge₃₅Te₆₅", "family": "chalcogenide glasses", "design": {"Ge": 35, "As": 0, "Sb": 0, "Si": 0, "Ga": 0, "chalcogens": {"Te": 100}}, "nominal_atomic_percent": {"Ge": 35, "Te": 65.0}, "method": "One small cell of this glass, which a learned potential quenched from the melt. r²SCAN-D3 in the DFT code relaxed the atoms without spin, in a cell whose volume the potential had set, and HSE06 was run on the result. A gap lies between a cell's highest filled and lowest empty levels at Γ. The gap without tail states leaves about four orbitals per hundred atoms out of each band. The formation energy is from the elements' crystals, with no correction. The quench is many orders of magnitude faster than any real melt's, and the glass has no hydrogen or pores, so a deposited film may be denser or lighter. This composition may crystallise or unmix when it is really melted. In tests r²SCAN-D3 lowered the potential's resting cells by 20 to 75 meV/atom, so the potential's structures are approximate.", "check_against_measurements": "None of these values has been checked against measurements.", "atoms_in_the_cell": {"Ge": 28, "Te": 52}, "shows_crystalline_order": false, "formation_energy_ev_per_atom": 0.057, "r2scan_gap_ev": 0.387, "r2scan_gap_without_tail_states_ev": 0.881, "hse06_gap_ev": 0.667, "hse06_gap_without_tail_states_ev": 1.207, "relaxation": {"converged": true, "steps": 11, "energy_change_ev": -2.118, "largest_force_left_ev_per_angstrom": 0.058}, "structure_from_the_learned_potential": {"cubic_cell_side_angstrom": 13.941, "positions_angstrom": {"Ge": [[11.56, 13.25, 11.856], [13.265, 4.12, 8.797], [12.036, 1.82, 11.501], [2.837, 2.872, 7.033], [9.634, 6.765, 9.215], [0.461, 10.959, 9.489], [1.693, 6.893, 1.412], [4.675, 9.9, 2.179], [1.505, 4.415, 4.449], [10.332, 13.296, 3.877], [9.923, 0.768, 5.887], [4.1, 11.961, 8.941], [5.828, 6.212, 0.509], [2.749, 12.804, 0.965], [8.215, 13.223, 13.826], [1.97, 13.069, 6.406], [13.324, 7.629, 8.581], [6.984, 0.748, 10.328], [10.141, 10.788, 4.094], [7.778, 9.275, 7.118], [8.178, 6.132, 1.404], [12.76, 5.354, 12.508], [8.204, 2.654, 3.157], [8.111, 12.898, 8.943], [8.255, 9.282, 3.484], [2.14, 7.121, 11.458], [4.339, 2.752, 1.869], [13.478, 12.1, 3.356]], "Te": [[5.024, 3.896, 13.547], [10.834, 12.43, 9.384], [3.807, 0.892, 5.674], [9.591, 5.194, 11.336], [3.7, 2.811, 9.544], [2.12, 11.853, 3.293], [3.321, 10.463, 13.649], [6.846, 10.576, 9.244], [8.539, 1.394, 12.327], [0.176, 9.55, 7.072], [4.191, 7.165, 2.397], [0.008, 12.211, 12.278], [9.55, 7.61, 13.597], [11.472, 6.226, 7.372], [4.912, 0.215, 1.504], [6.039, 7.855, 12.397], [12.636, 8.6, 10.929], [11.734, 0.821, 7.869], [1.393, 6.014, 9.002], [10.236, 11.644, 13.519], [3.598, 5.113, 5.891], [1.635, 13.479, 8.99], [9.702, 3.264, 5.209], [6.197, 11.843, 12.711], [7.441, 6.76, 7.818], [7.616, 13.684, 6.516], [1.067, 0.431, 13.715], [1.53, 5.09, 13.345], [1.776, 2.755, 2.42], [8.081, 13.92, 2.611], [5.874, 3.633, 3.809], [3.401, 10.873, 6.522], [0.194, 2.967, 6.382], [13.241, 12.731, 5.899], [12.265, 3.01, 13.79], [0.489, 2.422, 10.606], [4.73, 13.839, 11.413], [6.275, 9.864, 5.067], [12.267, 9.822, 2.968], [12.218, 0.163, 2.269], [12.032, 6.96, 0.63], [4.607, 6.341, 10.649], [0.18, 6.449, 3.531], [8.881, 6.774, 3.837], [0.883, 9.13, 0.312], [2.84, 9.931, 10.155], [9.16, 3.766, 1.016], [10.443, 2.975, 9.629], [10.26, 10.047, 6.594], [7.201, 9.714, 1.15], [6.423, 2.937, 8.992], [10.001, 9.203, 10.19]]}}, "structure_relaxed_by_dft": {"cubic_cell_side_angstrom": 13.941, "positions_angstrom": {"Ge": [[11.646, 13.244, 11.565], [13.297, 4.2, 8.832], [11.903, 1.831, 11.218], [3.024, 2.726, 6.93], [9.403, 6.985, 9.452], [0.711, 10.941, 9.567], [1.605, 6.988, 1.238], [4.594, 9.989, 2.185], [1.676, 4.591, 4.506], [10.441, 13.373, 3.884], [9.948, 0.653, 6.016], [4.166, 11.822, 8.547], [5.848, 6.204, 0.585], [2.773, 12.957, 0.678], [8.089, 13.0, 0.018], [2.128, 12.871, 6.164], [13.08, 7.786, 8.847], [7.106, 0.684, 10.486], [10.152, 10.863, 4.001], [7.745, 9.414, 6.945], [8.199, 6.201, 1.591], [12.572, 5.266, 12.385], [8.262, 2.699, 3.452], [8.194, 12.836, 9.05], [8.104, 9.492, 3.492], [2.285, 6.995, 11.515], [4.561, 2.684, 2.045], [13.494, 12.209, 3.12]], "Te": [[5.107, 3.819, 13.709], [10.878, 12.184, 9.166], [3.951, 0.726, 5.503], [9.417, 5.2, 11.432], [3.783, 2.694, 9.463], [2.099, 12.056, 2.994], [3.463, 10.441, 13.571], [7.063, 10.45, 9.299], [8.383, 1.364, 12.594], [13.581, 9.797, 7.333], [4.071, 7.213, 2.31], [0.213, 12.417, 11.919], [9.622, 7.689, 13.872], [11.187, 6.415, 7.657], [5.04, 0.163, 1.311], [5.894, 7.685, 12.379], [12.441, 8.447, 11.276], [11.635, 0.714, 8.013], [1.231, 6.192, 9.068], [10.422, 11.744, 13.251], [3.671, 5.133, 6.087], [1.738, 13.305, 8.715], [9.758, 3.204, 5.547], [6.21, 11.695, 12.378], [7.272, 6.984, 7.959], [7.7, 13.413, 6.561], [0.931, 0.657, 13.812], [1.378, 5.1, 13.316], [1.991, 2.851, 2.573], [8.06, 0.112, 3.076], [5.913, 3.545, 4.14], [3.12, 10.454, 6.189], [0.426, 3.042, 6.377], [13.519, 12.953, 5.602], [12.092, 2.787, 13.579], [0.487, 2.477, 10.488], [4.761, 13.663, 11.086], [5.991, 10.028, 5.027], [12.269, 9.931, 2.775], [12.186, 0.276, 2.126], [11.986, 6.562, 0.759], [4.612, 5.81, 10.806], [0.396, 6.678, 3.6], [8.952, 7.026, 3.916], [0.881, 9.304, 0.217], [3.091, 9.869, 10.056], [9.241, 3.817, 1.336], [10.12, 3.107, 9.608], [10.319, 9.892, 6.414], [7.062, 9.683, 1.104], [6.598, 2.803, 9.019], [9.835, 9.355, 10.596]]}}, "run_times": ["a learned potential's quench at 0.5 K/ps in LAMMPS, 4 melts to a run, 4 runs (400 atoms): 8,235 to 8,258 s each on 4 vCPUs (AMD EPYC).", "a learned potential's quench of 6 small cells in LAMMPS (80 atoms): 218 s on 4 vCPUs (AMD EPYC).", "r²SCAN-D3 relaxation, 6 runs (80 atoms): 145 to 520 s each on 16 vCPUs (AMD EPYC, Intel Xeon).", "r²SCAN-D3 single point, 6 runs (80 atoms): 10 to 17 s each on 16 vCPUs (AMD EPYC).", "HSE06 single point, 6 runs (80 atoms): 27 to 56 s each on 16 vCPUs (AMD EPYC)."]}